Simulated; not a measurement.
{"material": "amorphous Ge₃₅Te₆₅", "family": "chalcogenide glasses", "design": {"Ge": 35, "As": 0, "Sb": 0, "Si": 0, "Ga": 0, "chalcogens": {"Te": 100}}, "nominal_atomic_percent": {"Ge": 35, "Te": 65.0}, "method": "One small cell of this glass, which a learned potential quenched from the melt. r²SCAN-D3 in the DFT code relaxed the atoms without spin, in a cell whose volume the potential had set, and HSE06 was run on the result. A gap lies between a cell's highest filled and lowest empty levels at Γ. The gap without tail states leaves about four orbitals per hundred atoms out of each band. The formation energy is from the elements' crystals, with no correction. The quench is many orders of magnitude faster than any real melt's, and the glass has no hydrogen or pores, so a deposited film may be denser or lighter. This composition may crystallise or unmix when it is really melted. In tests r²SCAN-D3 lowered the potential's resting cells by 20 to 75 meV/atom, so the potential's structures are approximate.", "check_against_measurements": "None of these values has been checked against measurements.", "atoms_in_the_cell": {"Ge": 28, "Te": 52}, "shows_crystalline_order": false, "formation_energy_ev_per_atom": 0.056, "r2scan_gap_ev": 0.548, "r2scan_gap_without_tail_states_ev": 0.962, "hse06_gap_ev": 0.785, "hse06_gap_without_tail_states_ev": 1.263, "relaxation": {"converged": true, "steps": 26, "energy_change_ev": -2.354, "largest_force_left_ev_per_angstrom": 0.041}, "structure_from_the_learned_potential": {"cubic_cell_side_angstrom": 13.941, "positions_angstrom": {"Ge": [[8.978, 4.319, 10.275], [7.991, 7.098, 8.178], [0.571, 12.155, 6.198], [3.566, 0.528, 4.317], [10.779, 11.974, 5.624], [13.237, 9.335, 3.983], [8.519, 0.684, 4.747], [9.935, 1.322, 8.383], [1.854, 5.975, 10.645], [2.237, 5.595, 4.637], [2.161, 7.21, 0.614], [3.155, 3.981, 2.883], [11.022, 0.274, 11.399], [12.994, 13.077, 12.534], [2.077, 4.616, 6.923], [13.118, 5.126, 2.166], [11.842, 6.733, 0.795], [4.164, 7.62, 2.202], [1.262, 11.959, 11.788], [8.471, 4.12, 6.371], [9.172, 9.167, 13.469], [4.677, 12.513, 9.213], [1.713, 0.494, 1.195], [6.708, 9.934, 10.366], [12.939, 8.517, 11.567], [5.302, 4.677, 9.084], [0.234, 1.739, 8.811], [8.472, 5.301, 0.105]], "Te": [[7.502, 2.265, 2.876], [1.447, 11.838, 1.65], [13.239, 6.187, 10.4], [13.0, 12.343, 4.026], [3.052, 11.043, 13.509], [8.215, 9.669, 8.091], [10.373, 8.88, 11.14], [13.6, 6.316, 4.428], [9.031, 12.33, 3.462], [11.742, 11.926, 0.626], [3.544, 2.512, 7.59], [3.425, 7.914, 4.672], [13.128, 13.235, 8.111], [6.653, 11.468, 4.835], [10.903, 5.251, 12.848], [1.232, 1.574, 3.577], [11.9, 2.897, 2.653], [4.272, 9.887, 9.32], [1.98, 3.402, 10.976], [2.617, 13.748, 10.444], [13.576, 3.798, 7.143], [5.131, 13.541, 2.396], [6.605, 8.541, 13.279], [4.913, 2.667, 5.166], [0.514, 10.094, 10.14], [9.157, 11.784, 13.599], [9.951, 8.161, 1.847], [3.157, 12.585, 6.102], [11.714, 2.482, 10.073], [6.604, 12.522, 11.104], [7.079, 6.388, 10.553], [11.967, 9.295, 7.772], [9.697, 12.921, 9.519], [9.747, 1.261, 13.535], [6.45, 5.999, 6.396], [5.903, 9.568, 1.821], [4.681, 3.464, 11.504], [10.731, 1.559, 5.875], [1.366, 4.623, 0.725], [9.425, 4.286, 2.711], [0.562, 9.465, 6.474], [4.116, 1.257, 0.425], [13.705, 8.56, 0.226], [3.323, 7.406, 12.224], [7.729, 2.939, 12.686], [6.884, 13.619, 6.588], [13.837, 1.411, 13.526], [5.318, 5.324, 1.903], [7.546, 2.592, 8.569], [3.0, 6.623, 8.388], [10.188, 5.672, 7.896], [10.757, 9.17, 5.232]]}}, "structure_relaxed_by_dft": {"cubic_cell_side_angstrom": 13.941, "positions_angstrom": {"Ge": [[9.158, 4.197, 10.379], [8.082, 6.8, 7.934], [0.546, 12.263, 6.088], [3.726, 0.575, 4.298], [10.776, 11.719, 5.563], [13.557, 9.316, 3.995], [8.701, 0.961, 4.882], [10.063, 1.13, 8.552], [1.754, 5.977, 10.777], [2.544, 5.806, 4.528], [2.066, 7.393, 0.911], [3.375, 3.919, 2.824], [10.978, 0.226, 11.576], [12.863, 13.122, 12.813], [2.315, 4.789, 6.846], [13.014, 5.345, 2.416], [11.756, 6.795, 0.852], [4.444, 7.57, 2.136], [0.895, 11.925, 11.734], [8.511, 3.844, 6.229], [9.095, 9.259, 13.329], [4.894, 12.716, 9.436], [1.491, 0.507, 1.416], [6.888, 10.438, 10.818], [12.755, 8.409, 11.473], [5.307, 4.554, 8.994], [1.157, 2.155, 8.62], [8.532, 5.296, 0.034]], "Te": [[7.239, 1.885, 2.509], [1.247, 11.833, 1.728], [13.186, 6.214, 10.147], [12.904, 12.627, 4.043], [2.738, 11.215, 13.471], [8.395, 9.379, 7.685], [10.18, 8.604, 11.008], [13.895, 6.549, 4.604], [9.03, 12.433, 3.525], [11.448, 11.846, 0.671], [3.616, 2.504, 7.331], [3.8, 8.095, 4.646], [13.52, 13.749, 8.073], [6.656, 11.68, 4.805], [11.055, 4.944, 13.125], [1.361, 1.63, 3.796], [11.528, 3.328, 2.988], [4.897, 10.065, 9.087], [1.804, 3.417, 11.263], [2.156, 13.334, 9.93], [13.804, 4.052, 7.24], [5.066, 13.521, 2.205], [6.54, 8.529, 13.047], [5.225, 2.711, 4.853], [0.323, 9.988, 10.122], [8.888, 11.895, 13.468], [9.702, 8.111, 1.748], [3.166, 12.427, 5.752], [11.759, 2.33, 10.218], [5.94, 12.688, 11.912], [7.15, 6.202, 10.377], [11.178, 9.212, 7.737], [9.681, 12.818, 9.784], [9.618, 1.109, 13.693], [6.535, 5.707, 6.143], [5.846, 9.745, 1.512], [4.514, 3.141, 11.241], [11.298, 0.989, 6.275], [1.145, 4.773, 0.92], [8.712, 4.394, 2.718], [0.533, 9.691, 6.524], [3.74, 1.227, 0.365], [13.436, 8.62, 0.033], [3.219, 7.272, 12.431], [7.817, 2.961, 12.654], [7.023, 13.721, 6.745], [13.543, 1.453, 13.89], [5.74, 5.26, 1.956], [7.752, 2.442, 8.595], [3.311, 6.492, 8.668], [10.288, 5.51, 7.494], [10.943, 8.982, 4.891]]}}, "run_times": ["a learned potential's quench at 0.5 K/ps in LAMMPS, 4 melts to a run, 4 runs (400 atoms): 8,235 to 8,258 s each on 4 vCPUs (AMD EPYC).", "a learned potential's quench of 6 small cells in LAMMPS (80 atoms): 218 s on 4 vCPUs (AMD EPYC).", "r²SCAN-D3 relaxation, 6 runs (80 atoms): 145 to 520 s each on 16 vCPUs (AMD EPYC, Intel Xeon).", "r²SCAN-D3 single point, 6 runs (80 atoms): 10 to 17 s each on 16 vCPUs (AMD EPYC).", "HSE06 single point, 6 runs (80 atoms): 27 to 56 s each on 16 vCPUs (AMD EPYC)."]}